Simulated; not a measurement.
{"property": "segregation of a dopant, solute or vacancy to a planar fault", "host": "AlP", "host_structure": "zinc-blende", "fault": "intrinsic stacking fault on (1 1 1)", "guest": "Be on a site of Al, at a charge of −1", "series": ["Guests on sites of Al at the intrinsic stacking fault on (1 1 1) in zinc-blende AlP"], "definition": "A segregation energy is that of the cell with the guest at a site, less that with it at the reference, 12.3 Å from the fault's middle. A negative one means that the fault binds the guest. The cell has a uniform background of opposite charge, and no free carriers. The record is for this charge alone, which needn't be the stable one. The fault is polar: in r²SCAN an electron's potential energy steps by +0.069 eV across it, as the height rises towards the cation face. So a negative guest lies 0.069 eV higher anywhere above the fault, until free carriers screen the step. Its energies are shifted to count from the crystal on the other side, with the repeated cell's own field taken out. Every method takes r²SCAN's step, so they agree more than they otherwise would. ", "method": "r²SCAN in VASP 6.6.1, with plane waves and PAW, in a fixed periodic cell of 192 sites, in which the faults lie 25 Å apart and the guest 13.4 Å from its images. The learned potential PET-MAD, which knows no charge, relaxed 24 starts, with the guest or its neighbours pushed off each site. r²SCAN relaxed every atom, from each ideal site, shaken and without symmetry. It took the PAW files P, Al and Be, and our own optimiser moved the atoms. Any Bader charges are critic2's, on VASP's grid, and any moments are within the PAW spheres. The plane waves had a cutoff of 350 eV, with Gaussian smearing of 0.01 eV, and energies are taken to zero width. The k-mesh was 2×2×1, shifted off Γ. Each final structure was run with and without spin, unless it had closed shells and a gap of over 0.4 eV, and the lower state kept. HSE06 and PBEsol repeated the main sites as single points on r²SCAN's structures, at 350 and 350 eV. The structures were scaled by 1.000 for PBEsol, which brings the pure host to that functional's own volume. HSE06 began from r²SCAN's spin, at the one k-point (¼, ¼, ¼) and with a coarser grid for the orbitals, and its energies add r²SCAN's change from those to its own mesh and grid. There is no spin–orbit coupling, and no vibration or temperature. Neighbours are listed out to 2.89 Å, or to 1.22 times the nearest one's distance if that is more. The clean fault's and the perfect crystal's values are from smaller cells, with their own meshes and cutoffs. VASP's warning BRMIX is harmless where it comes from starting a charged cell with neutral atoms' densities.", "known_errors": "No segregation energy has been checked against a measurement. Wider or longer cells moved ten guests' energies by 0.003 eV (3%) on average, and at most by 0.019. A search with about three times the starts, and harder shakes, changed one of 32 cases drawn at random by over 0.01 eV: an interstitial H, by 0.08. None of those guests had a lone pair. Any checks and tests that are quoted were made in another program, our DFT code, on like cells. On 33 cases in semiconductors, the two programs' segregation energies differed on average by 0.005 eV (2%) in r²SCAN and 0.004 (2%) in HSE06, and at most by 0.04 of 1.5 eV.", "segregation_energy_on_the_site_nearest_the_fault's_middle_eV": {"r2SCAN": 0.053, "HSE06": 0.051, "PBEsol": 0.049}, "agreement": "The methods agree on the sign. They span 0.004, or 8% of their mean size.", "lowest_site_near_the_fault": {"height_ang": -5.94, "segregation_energy_eV": {"r2SCAN": 0.0, "HSE06": -0.002, "PBEsol": -0.001}}, "sites": [{"height_ang": 0.4, "segregation_energy_eV": {"r2SCAN": 0.053, "HSE06": 0.051, "PBEsol": 0.049}, "r2SCAN": {"without_the_guest": {"stacking": "hexagonal", "neighbours_ang": "3 P at 2.371, 1 P at 2.377"}, "neighbours_ang": "3 P at 2.234, 1 P at 2.242", "move_off_the_site_ang": 0.01, "bader_charge_e": 1.6, "gap_on_a_mesh_that_misses_the_band_edges_eV": 2.01}}, {"height_ang": -2.77, "segregation_energy_eV": {"r2SCAN": 0.023, "HSE06": 0.02, "PBEsol": 0.022}, "r2SCAN": {"without_the_guest": {"stacking": "hexagonal", "neighbours_ang": "3 P at 2.371, 1 P at 2.377"}, "neighbours_ang": "3 P at 2.234, 1 P at 2.249", "move_off_the_site_ang": 0.0, "bader_charge_e": 1.6, "gap_on_a_mesh_that_misses_the_band_edges_eV": 2.05}}, {"height_ang": 3.56, "segregation_energy_eV": {"r2SCAN": 0.064}, "r2SCAN": {"without_the_guest": {"stacking": "cubic", "neighbours_ang": "4 P at 2.369"}, "neighbours_ang": "4 P at 2.231", "move_off_the_site_ang": 0.01, "bader_charge_e": 1.6, "gap_on_a_mesh_that_misses_the_band_edges_eV": 2.03}}, {"height_ang": -5.94, "segregation_energy_eV": {"r2SCAN": 0.0, "HSE06": -0.002, "PBEsol": -0.001}, "r2SCAN": {"without_the_guest": {"stacking": "cubic", "neighbours_ang": "4 P at 2.369"}, "neighbours_ang": "3 P at 2.232, 1 P at 2.236", "move_off_the_site_ang": 0.0, "bader_charge_e": 1.6, "gap_on_a_mesh_that_misses_the_band_edges_eV": 2.13}}, {"height_ang": 9.88, "segregation_energy_eV": {"r2SCAN": 0.067}, "r2SCAN": {"without_the_guest": {"stacking": "cubic", "neighbours_ang": "4 P at 2.369"}, "neighbours_ang": "4 P at 2.233", "move_off_the_site_ang": 0.0, "bader_charge_e": 1.6, "gap_on_a_mesh_that_misses_the_band_edges_eV": 2.14}}, {"height_ang": -12.26, "role": "the reference", "stands_at_eV": 0.0, "r2SCAN": {"without_the_guest": {"stacking": "cubic", "neighbours_ang": "4 P at 2.369"}, "neighbours_ang": "3 P at 2.232, 1 P at 2.235", "move_off_the_site_ang": 0.0, "bader_charge_e": 1.6, "gap_on_a_mesh_that_misses_the_band_edges_eV": 2.18}}], "clean_fault_r2SCAN": {"energy_mJ_per_m2": 22.9, "expansion_along_the_normal_ang": 0.022, "volume_for_each_site_ang3": 20.5}, "perfect_crystal_r2SCAN": {"space_group": "F-43m (216)", "unstrained_cell_to_which_the_indices_refer": {"a_ang": 5.472, "b_ang": 5.472, "c_ang": 5.472, "alpha": 90.0, "beta": 90.0, "gamma": 90.0}, "bulk_modulus_at_fixed_shape_and_sites_GPa": 91, "unstrained_gap_on_its_own_denser_mesh_eV": 1.92}, "structures_r2SCAN": {"about": "The atoms are those nearest the guest, in Å from it, with z along the fault's normal.", "cell_ang": [[11.608, -6.702, 0.0], [0.0, 13.404, 0.0], [0.0, 0.0, 25.297]], "at_a_height_of_0.4_ang": ["Be 0.000 0.000 0.000", "P 1.820 -1.051 -0.754", "P -1.823 -1.051 -0.754", "P -0.001 2.104 -0.755", "P -0.002 0.000 2.242", "Al 1.889 -1.091 3.121", "Al -0.001 2.183 3.120", "Al -1.892 -1.091 3.121", "Al 3.810 -0.016 -0.023", "Al 1.919 -3.292 -0.023", "Al 1.889 3.310 -0.023", "Al -1.922 -3.291 -0.023", "Al -3.813 -0.017 -0.023", "Al -1.892 3.310 -0.023", "Al -1.918 -1.106 -3.112", "Al 1.916 -1.106 -3.113", "Al -0.001 2.214 -3.113", "P -0.001 0.001 -3.973"], "at_the_reference": ["Be 0.000 0.000 0.000", "P 1.822 1.053 -0.739", "P -0.002 -2.106 -0.739", "P -1.826 1.053 -0.739", "P -0.001 0.000 2.235", "Al 1.919 1.109 -3.090", "Al -0.002 -2.218 -3.090", "Al -1.923 1.109 -3.090", "Al 1.887 -1.090 3.120", "Al -1.890 -1.090 3.120", "Al -0.002 2.181 3.120", "Al 3.811 0.018 -0.013", "Al 1.921 3.293 -0.013", "Al 1.888 -3.311 -0.013", "Al -1.892 -3.311 -0.013", "Al -3.814 0.019 -0.014", "Al -1.924 3.293 -0.014"]}, "run_times": ["r²SCAN relaxation of the perfect crystal, in VASP (2 atoms): 87 s on 16 vCPUs (Intel Xeon).", "r²SCAN relaxation of a fault, with single points of it and of the perfect crystal, in VASP, 2 runs (16 to 28 atoms): 332 to 987 s each on 32 vCPUs (AMD EPYC, Intel Xeon).", "a search of a guest's sites and forms on the learned potential PET-MAD (192 atoms): 92 s on 16 vCPUs (AMD EPYC).", "r²SCAN runs of the wide cell without a guest, in VASP, 2 runs (192 atoms): 504 to 2,170 s each on 32 vCPUs (AMD EPYC, Intel Xeon).", "r²SCAN relaxation and single point of a guest at one site, in VASP, 6 runs (192 atoms): 1,340 to 2,146 s each on 32 vCPUs (AMD EPYC, Intel Xeon).", "HSE06 single points on r²SCAN's structures, in VASP, 4 runs (192 atoms): 1,116 to 1,312 s each on 32 vCPUs (AMD EPYC, Intel Xeon).", "PBEsol search for the perfect crystal's volume, in VASP (2 atoms): 7 s on 16 vCPUs (Intel Xeon).", "PBEsol single points on r²SCAN's structures, in VASP, 4 runs (192 atoms): 190 to 223 s each on 32 vCPUs (AMD EPYC, Intel Xeon)."]}